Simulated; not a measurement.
{"formula": "CaPd3In5", "space_group": "Cmcm", "property": "Bader charges", "method": {"name": "r²SCAN, with Bader's analysis of the density", "program": "our DFT code", "known_error": "In our tests on over 100 crystals, our DFT code's and VASP's mean charges of an element differed by 0.01 e in the median, and by about 0.3 e at most, in perchlorates, where our DFT code's match a calculation with all the electrons."}, "notes": ["Sites are numbered by element in the order of the structure's list, and are given only where an element's atoms differ by 0.05 e or more.", "A Bader charge is not an oxidation state: in a salt it's usually smaller, and in an alloy it also counts how the atoms share the space.", "Our own script averages the atoms' charges, and gives any maximum of the density on a bond between two like atoms of a non-metal or metalloid to those atoms.", "Electrons between the atoms, as in an electride, count as an atom's unless the density has a maximum there."], "caution": "The crystal's structure or ground state is in some doubt; see the notes after the results.", "structure": {"cell": {"a": 4.247, "b": 14.028, "c": 13.913}, "sites": [["Ca", "4c", 0, 0.1697, 0.25], ["Pd", "4c", 0, 0.8504, 0.25], ["Pd", "8f", 0, 0.3941, 0.5476], ["In", "4a", 0, 0, 0], ["In", "8f", 0, 0.2069, 0.5649], ["In", "8f", 0, 0.4381, 0.1501]], "relaxed_in": "r²SCAN", "starting_structure": "a guess, made by putting other elements into a known structure and scaling its cell"}, "values": {"mean_charges_e": {"Ca": 1.5, "Pd": -0.97, "In": 0.28}, "charges_of_unlike_sites_e": {"Pd1": -1.01, "Pd2": -0.95, "In1": 0.41, "In2": 0.24, "In3": 0.26}, "mean_basin_volumes_Å3": {"Ca": 18.0, "Pd": 26.0, "In": 22.3}}, "ground_state": {"method": "r²SCAN", "program": "our DFT code", "energy_above_hull_meV_per_atom": 169, "magnetic_order": "none"}, "notes_on_the_results": {"notes": ["The remaining notes are on the crystal's structure and ground state.", "The crystal's relaxation moved far from the starting structure."]}, "run_times": {"this_property": ["Our DFT code, r²SCAN single point with Bader charges (18 atoms, 240 k-points): 51 s on 16 vCPUs (Intel Xeon)."]}}